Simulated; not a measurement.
{"subject": "Diffusion of H along the coincidence interface of Mo(110) with N-terminated wurtzite AlN(000-1)", "series": ["Solutes and the host's own atoms diffusing along the coincidence interface of Mo(110) with N-terminated wurtzite AlN(000-1), in which the moving element changes", "Diffusion of H along interfaces of Mo (bcc), in which the liner or cap changes"], "method": "Plane-wave PAW r²SCAN, at a cutoff of 510 eV, with no spin–orbit coupling, zero-point energy, tunnelling or entropy. The periodic cell has 152 sites and one defect, 8.2 Å from its images. Its size is fixed, as are the atoms at its second interface, 13.3 Å away through the Mo and 10.5 Å on the other side. The perfect crystal's cell has 128 sites, and meshes that are about as dense. A learned potential proposed the defect's forms and the hops between them, some of several atoms at once, from 4.5 Å into the Mo, where heights are negative, to 1.0 Å beyond the interface. The guest wasn't tried on the sites of the AlN or inside that, where it may lie lower. An optimiser of ours then relaxed on r²SCAN's forces the forms that might be lowest, and the forms and saddles of the lowest routes, aiming at 0.03 eV/Å, on 5 k-points and with a Gaussian smearing of 0.25 eV. Those runs had no spin. Hops in which atoms pass from site to site in a ring round the cell were left out. Each relaxed hop was traced from end to end, in steps that move no atom by more than about 0.7 Å, so a short one may have no points but its ends and its top. No frequencies were calculated. Each energy is a single point on 30 k-points, with a search for lower electronic states, extrapolated from a smearing of 0.15 eV. There the program solves a few k-points and interpolates to the rest, and the search's trials take a coarser mesh. The other methods are such single points on r²SCAN's deciding structures, on 30 k-points, scaled to their own volume of Mo: PBEsol (480 eV, lengths × 0.9932) and RPBE (480 eV, lengths × 1.008). Lengths, charges and moments are r²SCAN's. A route is a chain of hops that carries H on without end, at least partly along the named direction, and its migration barrier is its highest point over that defect's lowest form. Each activation energy counts from the lowest state in its own cell, so where the interface binds the mover it can have a higher one than the crystal and still carry more. An activation energy adds the cost of forming that defect from the lowest state of H in the same cell, with the host's atoms taken from or given to the perfect crystal. H was made to travel only as an interstitial.", "known_errors": "In random cases without a gap, a second search, twice as hard and on another potential, changed the easiest direction's value by 0.03 eV on average (2% of the mean value), and by over 0.1 eV in 4 of 32, and the other direction's by 0.02 eV on average (1% of the mean value), and by over 0.1 eV in 3 of 32. In tests, mostly of metals' grain boundaries, a new search in a cell of about twice the area changed the easiest direction's value by 0.15 eV on average (8% of the mean value), and by over 0.1 eV in 7 of 12, and the other direction's by 0.13 eV on average (6% of the mean value), and by over 0.1 eV in 3 of 11. One ordered boundary or interface at 0 K isn't a real one, which is more disordered and has many routes.", "lab_check": "This sort missed its lab check, of activation energies along wires' interfaces. Differences between liners or caps were off by 0.39 eV, or 128% of their measured size. Real liners and caps are often amorphous, and ours are crystals.", "clean_interface": {"method": "r²SCAN", "surface_cells_of_wire_and_partner": [6, 5], "angle_between_their_shortest_lattice_vectors_deg": 19.5, "wire_strain_percent": 0, "partner_principal_strains_percent": [1.4, -0.6], "wire_thickness_A": 13.3, "partner_thickness_A": 10.4, "wire_atoms_in_a_full_layer": 12, "wire_atoms_added_at_the_interface": 0, "wires_outer_layers": [{"atoms": 12, "spacing_from_the_partners_first_layer_A": 2.01}], "pairs_across_the_interface": {"Mo-Al": {"shortest_A": 2.73, "within_3.3_A": {"pairs_per_nm2": 21.4, "mean_A": 2.97}}, "Mo-N": {"shortest_A": 2.14, "within_2.7_A": {"pairs_per_nm2": 21.4, "mean_A": 2.39}}}, "work_of_separation_J_m2": 4.03, "work_of_parting_one_layer_within_the_wire_J_m2": 5.54, "found_by": "learned potentials' searches over translations and the number of the wire's atoms, with the lowest forms relaxed in r²SCAN. The orientation and termination were chosen, and the interface was kept sharp."}, "in_the_perfect_crystal": [{"defect": "H on a site", "searched": {"PET-MAD": {"starts": 5, "forms": 1}, "r²SCAN": {"forms": 1}}, "forms": [{"form": "A", "H": {"neighbours_A": {"Mo": [1.88, 2.21, 2.23, 2.26, 2.28]}, "next_atom_beyond_those_A": 3.34, "Voronoi_volume_A3": 13.6, "from_the_nearest_Mo_site_A": 1.26, "Bader_charge_e": -0.41}, "over_the_lowest_form_eV": {"r²SCAN": 0.0}}], "lowest_form_over_the_lowest_state_of_H_here_eV": {"r²SCAN": 2.03, "PBEsol": 1.92, "RPBE": 1.8}}, {"defect": "H as an interstitial", "searched": {"PET-MAD": {"starts": 18, "forms": 1, "paths": 12}, "r²SCAN": {"forms": 1, "paths": 2, "further_tops_looked_at": 1}}, "forms": [{"form": "A", "H": {"neighbours_A": {"Mo": [1.83, 1.83, 1.83, 1.83]}, "next_atom_beyond_those_A": 2.85, "Voronoi_volume_A3": 8.8, "Bader_charge_e": -0.56}, "over_the_lowest_form_eV": {"r²SCAN": 0.0}}], "lowest_form_over_the_lowest_state_of_H_here_eV": {"r²SCAN": 0.0, "PBEsol": 0.0, "RPBE": 0.0}, "main_hops": [{"hop": 1, "between_forms": ["A", "A"], "atoms_that_move_A": [["H", 1.11]], "H_at_the_top": {"neighbours_A": {"Mo": [1.77, 1.77, 1.82]}, "next_atom_beyond_those_A": 2.28, "Voronoi_volume_A3": 8.8, "Bader_charge_e": -0.54}, "top_over_its_two_ends_eV": {"r²SCAN": [0.17, 0.17]}, "top_over_the_lowest_form_eV": {"r²SCAN": 0.17}}], "lowest_route_in_any_direction": {"hops_in_a_repeat": 3, "repeat_A": 2.74, "highest_hop": 1, "migration_barrier_eV": {"r²SCAN": 0.17, "PBEsol": 0.16, "RPBE": 0.16}}}], "at_the_interface": [{"defect": "H on a site", "searched": {"PET-MAD": {"starts": 28, "forms": 14}, "r²SCAN": {"forms": 3}}, "forms": [{"form": "A", "H": {"height_A": -2.07, "neighbours_A": {"Mo": [1.93, 2.02, 2.02]}, "next_atom_beyond_those_A": 2.41, "Voronoi_volume_A3": 13.2, "from_the_nearest_Mo_site_A": 1.33, "Bader_charge_e": -0.42}, "over_the_lowest_form_eV": {"r²SCAN": 0.0}}, {"form": "B", "H": {"height_A": -1.89, "neighbours_A": {"Mo": [1.92, 2.0, 2.03]}, "next_atom_beyond_those_A": 2.39, "Voronoi_volume_A3": 13.1, "from_the_nearest_Mo_site_A": 1.22, "Bader_charge_e": -0.42}, "over_the_lowest_form_eV": {"r²SCAN": 0.06}}, {"form": "C", "H": {"height_A": -1.87, "neighbours_A": {"Mo": [1.9, 2.01, 2.12, 2.4, 2.54]}, "next_atom_beyond_those_A": 3.03, "Voronoi_volume_A3": 13.3, "from_the_nearest_Mo_site_A": 1.29, "Bader_charge_e": -0.42}, "over_the_lowest_form_eV": {"r²SCAN": 0.08}}], "lowest_form_over_the_lowest_state_of_H_here_eV": {"r²SCAN": 0.26, "PBEsol": 0.36, "RPBE": 0.13}}, {"defect": "H as an interstitial", "searched": {"PET-MAD": {"starts": 198, "forms": 85, "paths": 806}, "r²SCAN": {"forms": 15, "paths": 13, "further_tops_looked_at": 64}}, "forms": [{"form": "A", "H": {"height_A": -0.56, "neighbours_A": {"Mo": [1.82, 1.86, 1.9]}, "next_atom_beyond_those_A": 2.32, "Voronoi_volume_A3": 9.2, "Bader_charge_e": -0.45}, "over_the_lowest_form_eV": {"r²SCAN": 0.0}}, {"form": "B", "H": {"height_A": -3.73, "neighbours_A": {"Mo": [1.83, 1.84, 1.84, 1.84]}, "next_atom_beyond_those_A": 2.78, "Voronoi_volume_A3": 8.8, "Bader_charge_e": -0.56}, "over_the_lowest_form_eV": {"r²SCAN": 0.5}}, {"form": "C", "H": {"height_A": -4.3, "neighbours_A": {"Mo": [1.83, 1.84, 1.84, 1.84]}, "next_atom_beyond_those_A": 2.82, "Voronoi_volume_A3": 8.8, "Bader_charge_e": -0.56}, "over_the_lowest_form_eV": {"r²SCAN": 0.52}}, {"form": "D", "H": {"height_A": -4.87, "neighbours_A": {"Mo": [1.82, 1.83, 1.84, 1.84]}, "next_atom_beyond_those_A": 2.85, "Voronoi_volume_A3": 8.8, "Bader_charge_e": -0.56}, "over_the_lowest_form_eV": {"r²SCAN": 0.52}}, {"form": "E", "H": {"height_A": -4.28, "neighbours_A": {"Mo": [1.84, 1.84, 1.84, 1.84]}, "next_atom_beyond_those_A": 2.82, "Voronoi_volume_A3": 8.8, "Bader_charge_e": -0.56}, "over_the_lowest_form_eV": {"r²SCAN": 0.53}}, {"form": "F", "H": {"height_A": -4.84, "neighbours_A": {"Mo": [1.83, 1.84, 1.84, 1.84]}, "next_atom_beyond_those_A": 2.84, "Voronoi_volume_A3": 8.8, "Bader_charge_e": -0.56}, "over_the_lowest_form_eV": {"r²SCAN": 0.54}}], "lowest_form_over_the_lowest_state_of_H_here_eV": {"r²SCAN": 0.0, "PBEsol": 0.0, "RPBE": 0.0}, "main_hops": [{"hop": 1, "between_forms": ["C", "B"], "atoms_that_move_A": [["H", 1.15]], "H_at_the_top": {"height_A": -4.05, "neighbours_A": {"Mo": [1.76, 1.76, 1.83]}, "next_atom_beyond_those_A": 2.28, "Voronoi_volume_A3": 8.9, "Bader_charge_e": -0.55}, "top_over_its_two_ends_eV": {"r²SCAN": [0.18, 0.19]}, "top_over_the_lowest_form_eV": {"r²SCAN": 0.7}}, {"hop": 2, "between_forms": ["F", "E"], "atoms_that_move_A": [["H", 1.12]], "H_at_the_top": {"height_A": -4.51, "neighbours_A": {"Mo": [1.77, 1.78, 1.84]}, "next_atom_beyond_those_A": 2.27, "Voronoi_volume_A3": 8.8, "Bader_charge_e": -0.55}, "top_over_its_two_ends_eV": {"r²SCAN": [0.15, 0.17]}, "top_over_the_lowest_form_eV": {"r²SCAN": 0.7}}, {"hop": 3, "between_forms": ["F", "D"], "atoms_that_move_A": [["H", 1.11]], "H_at_the_top": {"height_A": -4.94, "neighbours_A": {"Mo": [1.76, 1.77, 1.83]}, "next_atom_beyond_those_A": 2.27, "Voronoi_volume_A3": 8.8, "Bader_charge_e": -0.55}, "top_over_its_two_ends_eV": {"r²SCAN": [0.16, 0.18]}, "top_over_the_lowest_form_eV": {"r²SCAN": 0.7}}, {"hop": 4, "between_forms": ["D", "C"], "atoms_that_move_A": [["H", 1.16]], "H_at_the_top": {"height_A": -4.54, "neighbours_A": {"Mo": [1.76, 1.76, 1.81]}, "next_atom_beyond_those_A": 2.3, "Voronoi_volume_A3": 8.9, "Bader_charge_e": -0.55}, "top_over_its_two_ends_eV": {"r²SCAN": [0.19, 0.19]}, "top_over_the_lowest_form_eV": {"r²SCAN": 0.71}}], "lowest_route_along_[-111]": {"hops_in_a_repeat": 11, "repeat_A": {"[-111]": 2.73, "[1-12]": 7.72}, "highest_hop": 4, "migration_barrier_eV": {"r²SCAN": 0.71, "PBEsol": 0.7, "RPBE": 0.67}}, "lowest_route_along_[1-12]": {"hops_in_a_repeat": 11, "repeat_A": {"[-111]": 2.73, "[1-12]": 7.72}, "highest_hop": 4, "migration_barrier_eV": {"r²SCAN": 0.71, "PBEsol": 0.7, "RPBE": 0.67}}}], "result": {"in the perfect crystal": {"carried_in_r²SCAN_by": "H as an interstitial", "activation_energy_eV": {"r²SCAN": 0.17, "PBEsol": 0.16, "RPBE": 0.16}}, "along [-111]": {"carried_in_r²SCAN_by": "H as an interstitial", "activation_energy_eV": {"r²SCAN": 0.71, "PBEsol": 0.7, "RPBE": 0.67}}, "along [1-12]": {"carried_in_r²SCAN_by": "H as an interstitial", "activation_energy_eV": {"r²SCAN": 0.71, "PBEsol": 0.7, "RPBE": 0.67}}, "segregation_energy_eV_negative_if_bound": {"r²SCAN": -0.57, "PBEsol": -0.54, "RPBE": -0.52}, "easiest_top_over_the_lowest_state_in_the_perfect_crystal_eV": {"r²SCAN": 0.14, "PBEsol": 0.16, "RPBE": 0.15}, "easiest_direction_less_the_perfect_crystal_eV": {"r²SCAN": 0.54, "PBEsol": 0.54, "RPBE": 0.51}, "agreement": "The methods agree on the sign. In r²SCAN, PBEsol and RPBE the activation energy is higher along the interface. They span 0.03 eV, or 6% of the largest.", "with_the_segregation_energy_counted": {"about": "That difference plus the segregation energy is the change in the activation energy of the flux of H, while it's dilute and in equilibrium with the perfect crystal. A strongly bound one soon fills its sites, and then gains less.", "easiest_direction_less_the_perfect_crystal_eV": {"r²SCAN": -0.03, "PBEsol": 0.0, "RPBE": -0.01}, "agreement": "In r²SCAN, PBEsol and RPBE the difference is within 0.05 eV of zero."}, "log10_rates": {"about": "The common logarithm of (kT/h) exp(−E/kT), per second, with that activation energy as E. The prefactor is assumed, and entropies and correlation are left out, so it may be off by a few powers of ten.", "at_100_C": {"easiest direction": {"r²SCAN": 3.3, "PBEsol": 3.4, "RPBE": 3.8, "spread": 0.5}, "perfect crystal": {"r²SCAN": 10.6, "PBEsol": 10.7, "RPBE": 10.7, "spread": 0.1}}, "at_400_C": {"easiest direction": {"r²SCAN": 7.8, "PBEsol": 7.9, "RPBE": 8.1, "spread": 0.3}, "perfect crystal": {"r²SCAN": 11.9, "PBEsol": 11.9, "RPBE": 11.9, "spread": 0.0}}}}, "structures": {"of": "H as an interstitial, at the interface, relaxed in r²SCAN", "cell_A": [[-2.7286, 7.7175, 0.0], [-10.9142, 0.0, 0.0], [-1.0442, -0.6612, 23.7837]], "interface_at_z_A": 11.89, "symbols": "Mo Mo Mo Mo Mo Mo N N N N N Al Al Al Al Al Mo Mo Mo Mo Mo Mo N N N N N Al Al Al Al Al Mo Mo Mo Mo Mo Mo Mo Mo Mo Mo Mo Mo Mo Mo Mo Mo Mo Mo Mo Mo Mo Mo Mo Mo Mo Mo Mo Mo Mo Mo N N N N N Al Al Al Al Al N N N N N Al Al Al Al Al N N N N N Al Al Al Al Al Mo Mo Mo Mo Mo Mo Mo Mo Mo Mo Mo Mo Mo Mo Mo Mo Mo Mo Mo Mo Mo Mo Mo Mo Mo Mo Mo Mo Mo Mo N N N N N Al Al Al Al Al N N N N N Al Al Al Al Al N N N N N Al Al Al Al Al H", "lowest_form_A": [[-7.07, 6.2, 23.65], [-5.21, 1.09, 23.52], [-6.07, 3.68, 23.65], [-4.33, 6.13, 23.61], [-2.48, 1.01, 23.63], [-3.35, 3.6, 23.63], [-8.13, 5.99, 20.38], [-5.42, 1.34, 20.42], [-5.43, 4.42, 20.34], [-2.67, -0.19, 20.37], [-2.71, 2.91, 20.39], [-6.33, -0.21, 21.06], [-6.36, 2.88, 21.02], [-6.3, 5.96, 21.0], [-3.6, 1.35, 21.03], [-3.64, 4.48, 21.0], [-1.61, 6.2, 23.65], [0.25, 1.09, 23.52], [-0.61, 3.68, 23.65], [1.13, 6.13, 23.61], [2.97, 1.01, 23.63], [2.11, 3.6, 23.63], [-2.67, 5.99, 20.38], [0.04, 1.34, 20.42], [0.03, 4.42, 20.34], [2.79, -0.19, 20.37], [2.75, 2.91, 20.39], [-0.88, -0.21, 21.06], [-0.9, 2.88, 21.02], [-0.84, 5.96, 21.0], [1.86, 1.35, 21.03], [1.82, 4.48, 21.0], [-6.89, 5.57, 2.03], [-5.07, 0.44, 2.02], [-5.96, 2.99, 2.01], [-4.15, 5.58, 2.04], [-2.35, 0.43, 2.0], [-3.25, 2.99, 2.01], [-2.34, 4.29, 4.24], [-3.25, 6.87, 4.24], [-1.43, 1.72, 4.25], [-5.06, 4.29, 4.25], [-5.98, 6.86, 4.25], [-4.15, 1.71, 4.24], [-3.24, 3.01, 6.48], [-4.16, 5.58, 6.48], [-2.33, 0.43, 6.47], [-5.98, 3.01, 6.45], [-6.88, 5.58, 6.46], [-5.06, 0.44, 6.48], [-4.19, 1.72, 8.68], [-5.06, 4.31, 8.69], [-5.95, 6.88, 8.72], [-1.45, 1.71, 8.72], [-2.33, 4.29, 8.68], [-3.22, 6.85, 8.71], [-5.12, 0.41, 10.88], [-6.09, 3.01, 10.91], [-6.73, 5.61, 10.88], [-2.28, 0.47, 10.86], [-3.45, 2.94, 10.89], [-4.11, 5.51, 10.9], [-0.91, -0.18, 12.82], [-6.33, 2.9, 13.03], [-6.38, 5.95, 13.01], [-3.58, 1.34, 12.76], [-3.65, 4.42, 12.9], [-8.18, 5.97, 13.49], [-5.41, 1.36, 13.49], [-5.43, 4.43, 13.54], [-2.71, -0.22, 13.5], [-2.65, 2.89, 13.52], [-8.17, 5.98, 15.38], [-5.4, 1.33, 15.38], [-5.42, 4.43, 15.44], [-2.68, -0.18, 15.39], [-2.7, 2.88, 15.4], [-0.88, -0.2, 16.0], [-6.33, 2.88, 15.99], [-6.35, 5.98, 15.98], [-3.61, 1.35, 16.01], [-3.61, 4.43, 16.01], [-6.34, -0.19, 17.88], [-6.35, 2.87, 17.89], [-6.35, 5.99, 17.87], [-3.62, 1.35, 17.9], [-3.61, 4.44, 17.89], [-8.14, 5.99, 18.49], [-5.42, 1.34, 18.51], [-5.43, 4.43, 18.46], [-2.69, -0.2, 18.49], [-2.7, 2.9, 18.5], [-1.43, 5.57, 2.03], [0.39, 0.44, 2.02], [-0.5, 2.99, 2.01], [1.31, 5.58, 2.04], [3.11, 0.43, 2.0], [2.21, 2.99, 2.01], [3.12, 4.29, 4.24], [2.21, 6.87, 4.24], [4.03, 1.72, 4.25], [0.4, 4.29, 4.25], [-0.52, 6.86, 4.25], [1.31, 1.71, 4.23], [2.21, 3.01, 6.48], [1.3, 5.58, 6.48], [3.12, 0.43, 6.47], [-0.52, 3.01, 6.45], [-1.42, 5.58, 6.46], [0.39, 0.44, 6.48], [1.28, 1.72, 8.68], [0.4, 4.31, 8.7], [-0.48, 6.9, 8.7], [4.0, 1.72, 8.72], [3.13, 4.29, 8.68], [2.24, 6.86, 8.7], [0.35, 0.4, 10.9], [-0.59, 2.97, 10.88], [-1.24, 5.69, 10.87], [3.17, 0.48, 10.86], [2.08, 2.99, 10.91], [1.37, 5.51, 10.9], [4.54, -0.18, 12.81], [-0.84, 2.88, 13.05], [-0.92, 5.95, 13.02], [1.88, 1.34, 12.76], [1.83, 4.41, 12.87], [-2.72, 5.96, 13.49], [0.05, 1.35, 13.51], [0.04, 4.42, 13.53], [2.74, -0.22, 13.5], [2.8, 2.89, 13.54], [-2.71, 5.98, 15.39], [0.06, 1.32, 15.4], [0.05, 4.43, 15.43], [2.77, -0.18, 15.39], [2.76, 2.88, 15.41], [4.58, -0.2, 16.0], [-0.87, 2.88, 15.99], [-0.89, 5.98, 15.98], [1.85, 1.34, 16.02], [1.84, 4.44, 16.01], [-0.89, -0.19, 17.89], [-0.89, 2.87, 17.89], [-0.89, 5.99, 17.87], [1.84, 1.35, 17.9], [1.85, 4.44, 17.89], [-2.69, 5.99, 18.49], [0.03, 1.34, 18.51], [0.03, 4.43, 18.46], [2.77, -0.2, 18.49], [2.76, 2.9, 18.5], [-1.98, 4.05, 11.33]], "top_of_the_easiest_route_A": [[-7.07, 6.2, 23.65], [-5.21, 1.09, 23.52], [-6.07, 3.68, 23.65], [-4.33, 6.13, 23.61], [-2.48, 1.01, 23.63], [-3.35, 3.6, 23.63], [-8.13, 5.99, 20.38], [-5.42, 1.34, 20.42], [-5.43, 4.42, 20.34], [-2.67, -0.19, 20.37], [-2.71, 2.91, 20.39], [-6.33, -0.21, 21.06], [-6.36, 2.88, 21.02], [-6.3, 5.96, 21.0], [-3.6, 1.35, 21.03], [-3.64, 4.48, 21.0], [-1.61, 6.2, 23.65], [0.25, 1.09, 23.52], [-0.61, 3.68, 23.65], [1.13, 6.13, 23.61], [2.97, 1.01, 23.63], [2.11, 3.6, 23.63], [-2.67, 5.99, 20.38], [0.04, 1.34, 20.42], [0.03, 4.42, 20.34], [2.79, -0.19, 20.37], [2.75, 2.91, 20.39], [-0.88, -0.21, 21.06], [-0.9, 2.88, 21.02], [-0.84, 5.96, 21.0], [1.86, 1.35, 21.03], [1.82, 4.48, 21.0], [-6.89, 5.56, 2.02], [-5.07, 0.44, 2.01], [-5.96, 2.99, 2.0], [-4.15, 5.58, 2.03], [-2.35, 0.43, 1.99], [-3.25, 2.99, 2.01], [-2.33, 4.29, 4.24], [-3.25, 6.86, 4.24], [-1.43, 1.72, 4.25], [-5.05, 4.28, 4.24], [-5.98, 6.86, 4.24], [-4.15, 1.72, 4.22], [-3.24, 3.01, 6.48], [-4.15, 5.57, 6.48], [-2.33, 0.43, 6.47], [-5.98, 2.99, 6.45], [-6.82, 5.5, 6.41], [-5.07, 0.49, 6.45], [-4.19, 1.73, 8.7], [-5.07, 4.3, 8.7], [-5.96, 6.88, 8.74], [-1.47, 1.71, 8.72], [-2.34, 4.28, 8.69], [-3.24, 6.85, 8.71], [-5.14, 0.41, 10.91], [-6.09, 3.0, 10.92], [-6.75, 5.6, 10.89], [-2.31, 0.46, 10.87], [-3.39, 2.98, 10.9], [-4.11, 5.5, 10.9], [-0.92, -0.17, 12.83], [-6.32, 2.9, 13.04], [-6.38, 5.96, 13.02], [-3.58, 1.34, 12.76], [-3.63, 4.42, 12.88], [-8.18, 5.97, 13.49], [-5.42, 1.37, 13.5], [-5.43, 4.44, 13.53], [-2.72, -0.21, 13.51], [-2.66, 2.9, 13.53], [-8.17, 5.98, 15.39], [-5.4, 1.34, 15.39], [-5.41, 4.44, 15.43], [-2.69, -0.18, 15.39], [-2.7, 2.89, 15.41], [-0.88, -0.19, 16.0], [-6.33, 2.89, 15.99], [-6.35, 5.98, 15.98], [-3.61, 1.35, 16.02], [-3.62, 4.44, 16.01], [-6.34, -0.19, 17.88], [-6.35, 2.88, 17.89], [-6.35, 5.99, 17.87], [-3.62, 1.35, 17.9], [-3.61, 4.44, 17.89], [-8.15, 5.99, 18.49], [-5.43, 1.34, 18.51], [-5.43, 4.43, 18.46], [-2.69, -0.19, 18.49], [-2.7, 2.9, 18.5], [-1.43, 5.57, 2.03], [0.39, 0.44, 2.02], [-0.5, 2.99, 2.01], [1.31, 5.58, 2.04], [3.1, 0.43, 2.0], [2.2, 2.99, 2.01], [3.12, 4.28, 4.23], [2.21, 6.86, 4.23], [4.02, 1.72, 4.24], [0.4, 4.28, 4.26], [-0.52, 6.86, 4.25], [1.3, 1.71, 4.24], [2.2, 3.0, 6.49], [1.28, 5.57, 6.48], [3.11, 0.43, 6.48], [-0.52, 3.0, 6.46], [-1.42, 5.57, 6.47], [0.39, 0.43, 6.49], [1.26, 1.72, 8.7], [0.38, 4.3, 8.71], [-0.52, 6.88, 8.74], [3.98, 1.72, 8.74], [3.11, 4.27, 8.71], [2.17, 6.86, 8.81], [0.31, 0.4, 10.89], [-0.64, 3.0, 10.91], [-1.31, 5.6, 10.88], [3.14, 0.48, 10.89], [2.06, 2.99, 10.91], [1.32, 5.49, 10.93], [4.54, -0.17, 12.83], [-0.87, 2.9, 13.04], [-0.92, 5.95, 13.02], [1.87, 1.34, 12.77], [1.82, 4.41, 12.89], [-2.72, 5.97, 13.49], [0.04, 1.36, 13.5], [0.03, 4.43, 13.54], [2.73, -0.21, 13.51], [2.8, 2.89, 13.54], [-2.72, 5.98, 15.39], [0.06, 1.34, 15.39], [0.04, 4.44, 15.43], [2.77, -0.18, 15.39], [2.76, 2.89, 15.41], [4.57, -0.19, 16.0], [-0.88, 2.88, 15.99], [-0.9, 5.98, 15.98], [1.84, 1.35, 16.02], [1.84, 4.44, 16.01], [-0.89, -0.19, 17.88], [-0.9, 2.88, 17.89], [-0.89, 5.99, 17.87], [1.83, 1.35, 17.9], [1.84, 4.44, 17.9], [-2.69, 5.99, 18.49], [0.03, 1.34, 18.51], [0.03, 4.43, 18.46], [2.77, -0.19, 18.49], [2.76, 2.9, 18.5], [-7.78, 6.64, 7.35]]}, "run_times": ["search for forms and paths on the learned potential PET-MAD, 21 runs (128 to 153 atoms): 2 to 418 s each on 8 vCPUs (AMD EPYC, Intel Xeon).", "search for forms and paths on the learned potential PET-MAD (153 atoms): 7,164 s on 16 vCPUs (AMD EPYC).", "force constants on the learned potential PET-MAD, from which DFT's optimiser starts, 14 runs (152 to 153 atoms): 49 to 137 s each on 8 vCPUs (AMD EPYC, Intel Xeon).", "r²SCAN relaxations of forms, paths and saddles in the DFT code, 22 runs (152 to 153 atoms): 13 to 179 s each on one H100.", "r²SCAN single point, with a search for lower electronic states, in the DFT code, 13 runs (152 to 153 atoms): 38 to 51 s each on one H100.", "PBEsol stresses of the perfect crystal, for its lattice, in the DFT code (1 atoms): 5 s on 16 vCPUs (AMD EPYC).", "PBEsol single point, with a search for lower electronic states, in the DFT code, 5 runs (152 to 153 atoms): 22 to 29 s each on one H100.", "RPBE stresses of the perfect crystal, for its lattice, in the DFT code (1 atoms): 4 s on 16 vCPUs (AMD EPYC).", "RPBE single point, with a search for lower electronic states, in the DFT code, 5 runs (152 to 153 atoms): 23 to 39 s each on one H100.", "r²SCAN single point, with a search for lower electronic states, in the DFT code, 3 runs (129 to 152 atoms): 32 to 37 s each on one H200.", "PBEsol single point, with a search for lower electronic states, in the DFT code, 4 runs (128 to 152 atoms): 24 to 31 s each on one H200.", "RPBE single point, with a search for lower electronic states, in the DFT code, 4 runs (128 to 152 atoms): 20 to 29 s each on one H200.", "r²SCAN relaxations of forms, paths and saddles in the DFT code, 5 runs (128 to 129 atoms): 92 to 559 s each on 8 vCPUs (AMD EPYC).", "r²SCAN single point, with a search for lower electronic states, in the DFT code, 2 runs (128 atoms): 387 to 476 s each on 16 vCPUs (AMD EPYC).", "PBEsol single point, with a search for lower electronic states, in the DFT code (128 atoms): 217 s on 16 vCPUs (AMD EPYC).", "RPBE single point, with a search for lower electronic states, in the DFT code (128 atoms): 160 s on 16 vCPUs (AMD EPYC)."]}